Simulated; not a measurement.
{"film": "amorphous In–Ga–Zn oxide (In:Ga:Zn = 1:4:1)", "defect": "one added Cl", "method": "Plane-wave PAW DFT in our DFT code, at the one k-point (¼, ¼, ¼) and at the film's own fixed lattice. r²SCAN found the structures, with the middle of a smooth cutoff at 330 eV in the searches and then at 540 eV. HSE06, DD-PBE0 and HISS are single points at those structures, at 510 eV. DD-PBE0 has 1/ε∞ = 0.294 of exact exchange, by the film's calculated ε∞, and HISS is a double range-separated hybrid. An even number of electrons was relaxed without spin, and then tested for a lower magnetic state in r²SCAN, but not in the hybrids. \"HSE06, relaxed\" is no single point, but has each structure converged again in HSE06. At each charge DFT relaxed starting structures about the site. Where a first round of those gave a form of the wanted sort, with an even number of electrons, a learned potential proposed more. The lowest form of that sort was taken, which needn't be the lowest in the cell. Where hops were searched, it then settled, step by step, into any lower minimum that it reaches with its charge kept, either over less than 0.2 eV or, if that minimum is no hop away, by a way no higher than its lowest hop. The film wasn't annealed about it. Only the ion Cl⁻ was searched, between the film's atoms or in the place of an O that it pushes out. The first starts lay within about 3.5 Å of the chosen O, and were followed wherever they relaxed to. A hop moves the defect by over 1.5 Å, or changes which anions are bonded to each other. It keeps its charge all the way, and in r²SCAN has a barrier back of at least 0.15 eV. Ways on which the charge leaves for a band weren't aimed at, and don't count. A move of under 2.5 Å counts only if the ion both loses a metal and gains one. Changing places with an O was hardly searched. A hop may only cross the void that it's in, and leaving that can take several times as much, so the lowest doesn't show how mobile it is. A hop's barrier is r²SCAN's highest saddle over the start, with no zero-point energy or correction for images. Where it has several, those within 0.1 eV of that one were tested too, and some lower ones, as where its prefactor is large. Its rate adds the waiting time over any of them that lengthens the wait by a quarter or more in some method. An untested one may still be the slowest. A rate is along that one way, and counts no time in any minimum but the start. A hop's end may fall further. A single hop may be undone, so these aren't the activation energies of diffusion. Rates are from harmonic transition-state theory with quantum modes and no thermal expansion, times Skodje and Truhlar's tunnelling factor for a parabolic barrier. A prefactor is one saddle's rate divided by exp(−barrier/kT), so it includes the zero-point energy, which the barrier leaves out. Every method's rate has r²SCAN's prefactor, in which any other mode within 15 cm⁻¹ of zero counts as 15. A hop is a site's lowest of its sort in r²SCAN, even where the defect would sooner ionise. A site has no value where none of that sort was converged, and may have none where its search suggests a lower one, so those that have one needn't be typical. Nor has it one in a method in which the hop is shallow, with a filled level at its start or a counted saddle over the conduction edge or within 0.3 eV of it. Of a site's hops that end with the same sort of bonds among anions, only the lowest counts, and none does where a lower way was left unjoined. Two sites that lead to one form and hop count once. Each quantity is over the sites that have it in all the methods shown, if there are at least four, and a method that lacks over a fifth of its sites isn't shown. Any groups are by the metals about the defect's anion at the start.", "film's_making": "The film is modelled by 8 cubic, periodic and stoichiometric cells of 174 atoms, with no surface and no hydrogen of their own. A learned potential cooled each from a melt, at 10 K/ps from 1,900 to 700 K, at no pressure. r²SCAN relaxed the cells to zero pressure, though a cube keeps a shear stress of about 1 GPa, and aged them: it put a vacancy (neutral, and +2) or a proton at each O, or a hydride beside each metal atom, relaxed, undid that and relaxed again, and kept any form that was over 0.04 eV lower with no O–O or metal–metal bond. A wider search can still find lower ones. A sputtered or ALD film isn't made so, and its structure may differ.", "known_errors": {"hops": "At 14 sites of seven such defects in two compositions, r²SCAN's search was repeated with about twice the starts and paths. Two, of F and Cl in an O's place, found lower starts and hadn't ended. Of the others' 14 lowest barriers, eight stayed within 0.05 eV, and six fell, by 3 to 23%, so a lower hop is often missed. Converged again in cells four times as large, in r²SCAN at the lower cutoff, 13 barriers moved by 0.06 eV (root mean square; 4% of their mean), and one of them by about 20%. Another, which moves 26 atoms, didn't converge there. At the same structures, 94 r²SCAN barriers, none of them O₂'s, differed in VASP by 0.05 eV (root mean square; 4% of their mean), and the oxide ion's by 9%. Against the RPA at the same structures, 131 barriers of F, Cl, N₂ and the oxide ion differed by 8% in r²SCAN, 4% in HSE06, 5% in DD-PBE0 and 14% in HISS (root mean squares, over their mean of 1.3 eV). These defects' prefactors weren't tested, and nor was the harmonic approximation."}, "lab_check": {"hops": "We know of no measured barrier or rate that is surely this defect's, so these values are unchecked."}, "density_g/cm³": 5.53, "sites": "8 in 8 cells, each an O that was chosen at random, apart from its cell's others", "sites_at_which_a_hop_was_found,_by_charge": {"−1": 8}, "the barrier of the lowest hop found at charge −1 (Cl moves to another place), in eV": {"sites": 7, "mean": {"r²SCAN": 1.42, "HSE06": 1.47, "DD-PBE0": 1.51, "HISS": 1.64, "HSE06, relaxed": 1.46}, "standard_deviation": {"r²SCAN": 0.58, "HSE06": 0.59, "DD-PBE0": 0.6, "HISS": 0.67, "HSE06, relaxed": 0.59}, "least": {"r²SCAN": 0.44, "HSE06": 0.56, "DD-PBE0": 0.59, "HISS": 0.65, "HSE06, relaxed": 0.51}, "most": {"r²SCAN": 2.06, "HSE06": 2.18, "DD-PBE0": 2.3, "HISS": 2.66, "HSE06, relaxed": 2.17}}, "log10 of the rate per second of the lowest hop found at charge −1 (Cl moves to another place), at 100 °C": {"sites": 6, "mean": {"r²SCAN": -5.2, "HSE06": -6.1, "DD-PBE0": -6.7, "HISS": -8.7, "HSE06, relaxed": -6.0}, "standard_deviation": {"r²SCAN": 8.2, "HSE06": 8.3, "DD-PBE0": 8.5, "HISS": 9.4, "HSE06, relaxed": 8.4}}, "log10 of the rate per second of the lowest hop found at charge −1 (Cl moves to another place), at 250 °C": {"sites": 6, "mean": {"r²SCAN": 0.1, "HSE06": -0.6, "DD-PBE0": -1.0, "HISS": -2.4, "HSE06, relaxed": -0.5}, "standard_deviation": {"r²SCAN": 5.8, "HSE06": 5.8, "DD-PBE0": 6.0, "HISS": 6.6, "HSE06, relaxed": 5.9}}, "log10 of the rate per second of the lowest hop found at charge −1 (Cl moves to another place), at 400 °C": {"sites": 6, "mean": {"r²SCAN": 3.1, "HSE06": 2.5, "DD-PBE0": 2.2, "HISS": 1.1, "HSE06, relaxed": 2.6}, "standard_deviation": {"r²SCAN": 4.5, "HSE06": 4.5, "DD-PBE0": 4.6, "HISS": 5.1, "HSE06, relaxed": 4.6}}}